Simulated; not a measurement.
{"formula": "TaRh6Sn", "space_group": "P4/mmm", "property": "orbital make-up of the electronic states", "method": {"name": "r²SCAN, with Löwdin's projections of the states", "program": "our DFT code", "known_error": "In our tests on 61 crystals, our DFT code and VASP agreed within 0.05 eV on a centre and 1 point on a share nine times in ten, but another choice of orbitals often changes a share by 10 to 60% of itself, and typically moves a centre by 0.1 eV, or by 0.3 for an early metal's d and 0.7 for a metal's p."}, "notes": ["Our DFT code projects the states on free atoms' orbitals, made orthogonal by Löwdin's method, and our own script averages over energy, so counts and shares are approximate.", "A shell's centre is the mean energy of the middle 80% of its filled states, over all its element's atoms, and its marks are the means around their 10% and 90% points. Its count includes its share of the bonds, so a formally empty shell has one too.", "Energies are from the Fermi level, and states are counted down to −12 eV, or −17 for Ta 5d, Sn 5s and Sn 5p. A shell may have gaps between its marks, so its centre is a mean and needn't be a level. Weight in a distant band can pull a mark far out, and the centre too.", "Densities of states are of both spins, and are converged to about 5%, except beside narrow peaks and in dips. Those at the Fermi level are averaged over about 0.1 eV, so beside a steep edge they take in its tail.", "The rest of the states lies in shells that aren't named, such as most elements' outer s, or in no orbital, as between the atoms. Most metals' empty p shells aren't projected on, so their neighbours' counts and shares take in part of that weight.", "These states are calculated without spin–orbit coupling, which would split Sn 5p and Ta 5d."], "structure": {"cell": {"a": 3.896, "c": 7.789}, "sites": [["Ta", "1a", 0, 0, 0], ["Rh", "1c", 0.5, 0.5, 0], ["Rh", "1d", 0.5, 0.5, 0.5], ["Rh", "4i", 0, 0.5, 0.2418], ["Sn", "1b", 0, 0, 0.5]], "relaxed_in": "r²SCAN", "starting_structure": "a guess, made by putting other elements into another crystal's structure, and relaxing or resizing it with learned potentials"}, "values": {"filled_shells": {"Ta 5d": {"electrons_per_atom": 3.7, "centre_eV": -3.22, "lower_mark_eV": -5.4, "upper_mark_eV": -1.0}, "Rh 4d": {"electrons_per_atom": 8.2, "centre_eV": -2.75, "lower_mark_eV": -5.0, "upper_mark_eV": -0.7}, "Sn 5s": {"electrons_per_atom": 1.4, "centre_eV": -8.0, "lower_mark_eV": -9.8, "upper_mark_eV": -1.2}, "Sn 5p": {"electrons_per_atom": 2.5, "centre_eV": -4.33, "lower_mark_eV": -6.1, "upper_mark_eV": -1.5}}, "states_at_the_fermi_level_per_eV_per_atom": 0.52, "mean_states_per_eV_per_atom_in_ranges_from_the_fermi_level": {"−1.5 to 0 eV": 1.24, "−0.3 to 0 eV": 0.66, "0 to 0.3 eV": 0.55, "0 to 1.5 eV": 0.48}, "shares_at_the_fermi_level_percent": {"Rh 4d": 77, "Ta 5d": 6, "Sn 5p": 2, "Sn 5s": 1, "the rest": 13}, "states_at_the_fermi_level_per_eV_per_atom_of_its_element": {"Ta 5d": 0.25, "Rh 4d": 0.54, "Sn 5s": 0.024, "Sn 5p": 0.1}}, "ground_state": {"method": "r²SCAN", "program": "our DFT code", "energy_above_hull_meV_per_atom": 0, "magnetic_order": "none"}, "notes_on_the_results": {"notes": ["Within 1.5 eV of the Fermi level the density of states, per eV and atom and averaged over about 0.1 eV, is highest (1.92) at −1.15 eV. Within 1.5 eV of the Fermi level it is lowest (0.19) at +1.20 eV."]}, "run_times": {"this_property": ["Our DFT code, r²SCAN single point with density of states (8 atoms, 405 k-points, 2,601-point k-mesh for the density of states): 13 s on 16 vCPUs (AMD EPYC)."]}}